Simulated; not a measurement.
{"property": "ideal shear strength", "host": "CdS", "host_structure": "zinc-blende", "load": "shear on (1 1 1) along [1 -1 0]", "series": ["Ideal strengths of zinc-blende CdS", "The ideal strength of zinc-blende crystals in shear on (1 1 1) along [1 -1 0]"], "definition": "The crystal's (1 1 1) planes, whose normal is z, are sheared evenly towards [1 -1 0], which is x, with its atoms and the other five stresses relaxed. The ideal strength is the first peak of the true stress against the engineering strain, along a path that keeps the cell's periodicity and the symmetry that the load leaves. It is an upper bound for a crystal with no defects, and real ones usually fail far below it.", "method": "r²SCAN, PBEsol and RPBE each relaxed the crystal and followed its own path, in VASP 6.6.1 (a patched build), in a cell of 2 atoms with 5,832 k-points and Gaussian smearing of 0.1 eV. All values are from plane waves to 600 eV and the PAW datasets Cd_GW and S_h. Stresses were corrected for the basis's Pulay stress. An optimiser of ours relaxed whatever the load's symmetry leaves free, until what was left should change the stress by about 1% or 0.02 GPa, though a point, even the peak, can be some 6% high where the crystal is about to give way. The highest point was then nudged, within that symmetry, and relaxed again more tightly. A fall of under 2% or 0.03 GPa isn't counted as a peak. The peak is the highest calculated point, so its strain can be off by half a step, and its stress can be about 2% low. HSE06 is a single point at r²SCAN's peak, on 125 k-points. Its stress is the slope of its energy along that path, with r²SCAN's change to the finer mesh added, so it only estimates its own peak. The runs had no spin. r²SCAN's path was tested near its highest stress, and further back if it was unstable there. The test took the phonons by finite displacements (Phonopy), at the 16 wavevectors of a supercell of 32 atoms with 64 k-points, and long waves in every direction from the elastic constants under that stress. It misses instabilities at other wavevectors, and any that has healed by that strain. Wavevectors are in the conventional cell's reciprocal vectors. Gaps are those on the k-mesh. There is no spin–orbit coupling, zero-point motion or temperature.", "known_errors": "On the cases calculated so far, the main method missed its check against published measurements, most of them taken from abstracts or at second hand: a crystal's lowest limit in shear differed from the stress at an indenter's first pop-in by 38% (1.9 GPa) at the median of 22 crystals, and was the higher in 12, and the order was right in 83% of the pairs whose measurements differ by over 30%. In a sample of cases, a finer k-mesh with less smearing moved most peaks by under 1%, but several metals' by up to 7%. Where a curve pauses, the mesh can also decide whether that pause counts as the first peak, and so change the value severalfold. Single points in a second code, our DFT code, on the same structures gave most peak stresses within 2%, and all over 1 GPa within 6%. Where PBEsol's peak was estimated in the same way as HSE06's, as a test, it missed that functional's own by 1% at the median, but by over 10% in a few cases.", "peak_stress_GPa": {"r2SCAN": 2.29, "PBEsol": 2.4, "RPBE": 2.87, "HSE06": 2.85}, "agreement": "The methods span 0.58 GPa, or 22% of their mean size.", "strain_at_the_peak_percent": {"r2SCAN": 35.0, "PBEsol": 31.5, "RPBE": 35.0}, "how_the_path_ends": {"r2SCAN, PBEsol and RPBE": "The stress passes through a smooth peak."}, "earlier_instability": "In r²SCAN no tested phonon or long wave is clearly unstable at a strain of 31.5%, where the stress is 99% of its highest.", "peak_stress_over_modulus_under_this_load_r2SCAN": 0.193, "unstrained_crystal": {"space_group": "F-43m (216)", "conventional_cell_to_which_the_indices_refer": {"r2SCAN": {"a_ang": 5.875}, "PBEsol": {"a_ang": 5.825}, "RPBE": {"a_ang": 6.008}}, "modulus_under_this_load_from_the_elastic_constants_r2SCAN_GPa": 11.8, "the_same_from_a_parabola_through_the_path's_first_three_points_r2SCAN_GPa": 12.0, "structure_r2SCAN": {"cell_ang": [[-2.077, -1.199, 3.392], [2.077, -1.199, 3.392], [0.0, 2.399, 3.392]], "atoms_ang": ["Cd 0.000 0.000 0.000", "S 0.000 0.000 2.544"]}}, "path_r2SCAN": {"columns": ["strain_percent", "stress_GPa", "energy_meV_per_atom", "volume_change_percent", "strain_along_z_percent", "the_Cd–S_bond_that_stretches_most_ang", "gap_eV"], "rows": ["0.0 | 0.0 | 0.0 | 0.0 | 0.0 | 2.544 | 1.54", "1.4 | 0.17 | 0.2 | 0.0 | 0.0 | 2.544 | 1.51", "3.5 | 0.41 | 1.1 | -0.1 | 0.0 | 2.545 | 1.48", "7.0 | 0.8 | 4.5 | -0.2 | -0.1 | 2.546 | 1.42", "10.5 | 1.15 | 10.0 | -0.5 | -0.2 | 2.548 | 1.36", "14.0 | 1.44 | 17.4 | -1.0 | -0.4 | 2.552 | 1.32", "17.5 | 1.68 | 26.5 | -1.5 | -0.7 | 2.556 | 1.28", "21.0 | 1.87 | 36.9 | -2.3 | -1.1 | 2.56 | 1.25", "24.5 | 2.02 | 48.5 | -3.2 | -1.6 | 2.566 | 1.23", "28.0 | 2.15 | 61.0 | -4.3 | -2.2 | 2.572 | 1.21", "31.5 | 2.26 | 74.2 | -5.5 | -2.8 | 2.579 | 1.19", "35.0 | 2.29 | 87.5 | -6.7 | -3.2 | 2.587 | 1.19", "36.8 | 2.25 | 94.0 | -7.3 | -3.4 | 2.591 | 1.19", "38.5 | 2.12 | 100.1 | -8.0 | -3.6 | 2.595 | 1.2"]}, "tests_of_stability_r2SCAN": {"columns": ["strain_percent", "lowest_phonon", "stiffness_of_the_softest_long_wave_GPa"], "rows": ["31.5 | 1.05 THz at q = (0, 0.5, -0.5) | 1.6"]}, "path_PBEsol_strain_percent_and_stress_GPa": "0.0 0.0; 1.4 0.17; 3.5 0.43; 7.0 0.84; 10.5 1.21; 14.0 1.54; 17.5 1.82; 21.0 2.03; 24.5 2.19; 28.0 2.32; 31.5 2.4; 35.0 2.4; 38.5 2.18", "path_RPBE_strain_percent_and_stress_GPa": "0.0 0.0; 1.4 0.18; 3.5 0.44; 7.0 0.87; 10.5 1.26; 14.0 1.61; 17.5 1.93; 21.0 2.2; 24.5 2.44; 28.0 2.63; 31.5 2.77; 35.0 2.87; 38.5 2.85; 42.0 2.58", "at_the_highest_stress_r2SCAN": {"space_group": "P1 (1)", "stresses_xx_yy_zz_yz_xz_xy_GPa_tension_positive": [-0.02, -0.01, 0.01, 0.01, 2.29, 0.0], "bonds_in_the_cell_with_their_lengths_unstrained_and_here_ang": ["1 Cd–S: 2.54 to 2.59", "1 Cd–S: 2.54 to 2.58", "1 Cd–S: 2.54 to 2.55", "1 Cd–S: 2.54 to 2.54"], "structure": {"cell_ang": [[-0.916, -1.781, 3.283], [2.981, -1.781, 3.283], [1.497, 1.918, 3.283]], "atoms_ang": ["Cd -0.060 -0.009 0.057", "S 0.951 -0.402 2.405"]}}, "gaps_there_on_HSE06's_mesh_eV": {"HSE06": 1.69, "r2SCAN": 1.18}, "run_times": ["r²SCAN relaxation of the crystal, in VASP (2 atoms): 193 s on 16 vCPUs (AMD EPYC).", "r²SCAN relaxations along the path, in VASP, 7 runs (2 atoms): 1,204 to 1,794 s each on 16 vCPUs (AMD EPYC, Intel Xeon).", "HSE06 single point at the peak, in VASP (2 atoms): 316 s on 32 vCPUs (AMD EPYC).", "r²SCAN single point at the peak, in VASP (2 atoms): 20 s on 16 vCPUs (AMD EPYC).", "r²SCAN phonons and stiffness of the unstrained crystal, in VASP (32 atoms): 1,858 s on 32 vCPUs (AMD EPYC).", "r²SCAN phonons and stiffness of the strained crystal, in VASP (32 atoms): 9,965 s on 32 vCPUs (AMD EPYC).", "PBEsol relaxation of the crystal, in VASP (2 atoms): 32 s on 16 vCPUs (AMD EPYC).", "PBEsol relaxations along the path, in VASP, 3 runs (2 atoms): 882 to 1,403 s each on 16 vCPUs (AMD EPYC, Intel Xeon).", "RPBE relaxation of the crystal, in VASP (2 atoms): 59 s on 16 vCPUs (AMD EPYC).", "RPBE relaxations along the path, in VASP, 3 runs (2 atoms): 1,322 to 1,467 s each on 16 vCPUs (AMD EPYC, Intel Xeon)."]}